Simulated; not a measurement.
{"material": "Pnnm RuP₂(101) on Fdd2 Sr₃As₄(110)", "family": "junctions of semiconductors and insulators", "design": {"substrate": "Sr3As4", "film": "RuP2", "fit": 1}, "method": "One abrupt interface between two stoichiometric slabs in vacuum, at 0 K, with the film strained to the substrate. Indices are on the axes of each space group's standard setting. Each crystal was relaxed beforehand in r²SCAN+rVV10 in VASP. The learned potential PET-MAD ranked its faces and endings, and with D3 chose the arrangement, and but for magnetic metals and some other magnets set the film's thinning and inner displacements and each slab's far face, which DFT holds as they are. r²SCAN+rVV10 in our DFT code (PAW, 480 eV, dipole correction) relaxed up to 6 Å on each side of the interface, and the same atoms of each slab alone, for up to three pairs of endings. The values are those of the pair with the highest work of separation less the cost of its two cuts, which is the potential's less what the bare slabs gain in DFT. Band edges are those of the unstrained bulk crystals in HSE06, plus any spin–orbit shift from r²SCAN in VASP, lined up by the atoms' potentials in each slab's middle, and followed to the interface along any field there.", "check_against_measurements": {"summary": "The valence offsets were compared with published measurements on 103 pairs, whatever face was measured, and the conduction offsets on 40, many of them derived from measured gaps. They were 0.91 and 0.93 eV off (root mean square). Half of the valence offsets were within 0.38 eV, but 19 missed by over 1 eV, and the worst by 3.9 eV. Sorted afterwards, those with a face that is said to be made neutral by a partly filled plane, or with a warning of a field, did no better than predicting no change, and those with a gap of over 6 eV were about 1.2 eV off. The work and the dipole are unchecked. About a fifth of the library was added after this comparison: most of its magnets, ordered alloys and semimetals, every crystal of over 24 atoms, and those with Pr, Nd or a noble gas.", "properties": {"valence offset": {"bar": "missed, with a mean error in a change of 0.92 eV, against a bar of 0.35 and 1.76 for predicting no change", "least_change_taken_as_resolved": "0.95 eV"}, "conduction offset": {"bar": "missed, with a mean error in a change of 0.70 eV, against a bar of 0.35 and 1.42 for predicting no change", "least_change_taken_as_resolved": "0.95 eV"}}}, "known_limit": "Our DFT code often warns that a k-mesh, which is shifted off Γ, lacks the crystal's symmetry. For 107 bulk crystals with that warning, the HSE06 gaps were within 0.1 eV of VASP's. Its effect on the slabs is untested.", "warnings": ["Nothing tests how far the two crystals would react in time, or whether this interface could be grown. Other faces, endings or oxygen contents can give very different values."], "caution": "Some of these results are doubtful; see the notes after them.", "substrate": {"formula": "Sr3As4", "space_group": "Fdd2", "lattice_lengths_A": [14.872, 17.891, 5.984], "face": "(110)", "cells_in_the_ending": 1, "outer_planes_before_relaxing": "As, Sr₂ at 0.9 Å, As₃ at 1.8 Å, Sr₂ at 2.8 Å (the cut goes through a plane of As₂, and leaves it partly filled, with As)", "on_the_relaxed_bare_face": "each element's outermost atom lies at a depth of 0.0 Å for As and 0.8 Å for Sr", "hse06_gap_eV": 1.13, "r2scan_rvv10_gap_without_spin_orbit_coupling_eV": 0.83, "spin_orbit_coupling_included": true, "bare_ionisation_energy_eV": 4.06, "bare_electron_affinity_eV": 2.93}, "film": {"formula": "RuP2", "space_group": "Pnnm", "lattice_lengths_A": [5.105, 5.891, 2.889], "face": "(101)", "cells_in_the_ending": 1, "outer_planes_before_relaxing": "P₂, Ru₂ at 0.4 Å, P₂ at 0.8 Å, P₂ at 2.5 Å", "on_the_relaxed_bare_face": "each element's outermost atom lies at a depth of 0.0 Å for P and 0.4 Å for Ru", "note": "The lattice lengths are the unstrained crystal's, and the bare levels the strained film's.", "hse06_gap_eV": 1.05, "r2scan_rvv10_gap_without_spin_orbit_coupling_eV": 0.61, "spin_orbit_coupling_included": true, "bare_ionisation_energy_eV": 5.53, "bare_electron_affinity_eV": 4.48}, "fit": "2 cells of RuP₂(101) on 1 of Sr₃As₄(110), with [010] along [001], in 69.6 Å² and 164 atoms; the film is strained by +1.6% and −0.8% in the plane and +0.1% along its normal", "values": {"valence_offset_eV": -0.23, "conduction_offset_eV": -0.31, "work_of_separation_J_per_m2": 1.32, "shortest_distance_across_A": 2.33, "interface_dipole_eV": 1.24, "alignment": "staggered (type II), with the lower conduction edge in RuP₂ and the higher valence edge in Sr₃As₄"}, "standard_errors": {}, "definitions": {"valence_offset_eV": "The film's valence edge less the substrate's.", "conduction_offset_eV": "The film's conduction edge less the substrate's.", "work_of_separation_J_per_m2": "The energy to part the interface into two relaxed slabs, with the film still strained.", "shortest_distance_across_A": "The shortest distance between an atom of the substrate and one of the film.", "interface_dipole_eV": "How far joining raises the film's levels against the substrate's, from where a common vacuum level puts them."}, "search": ["the learned potential PET-MAD, with D3's dispersion, relaxed 32 placings, and has a work of separation of 1.34 J/m² for this one", "Sr₃As₄ ends, before relaxing and in one cell of its face, in As, Sr₂ at 0.9 Å, As₃ at 1.8 Å, Sr₂ at 2.8 Å (the cut goes through a plane of As₂, and leaves it partly filled, with As)", "RuP₂ ends, before relaxing and in one cell of its face, in P₂, Ru₂ at 0.4 Å, P₂ at 0.8 Å, P₂ at 2.5 Å"], "other_endings": [], "bonding": "shortest distance across 2.33 Å (P–As, the film's atom first); contacts within 1.17 times their covalent radii and 0.7 Å of both atoms' shortest: P–As 2.9 per nm² at 2.33–2.42 Å, Ru–As 4.3 per nm² at 2.66–2.91 Å, P–Sr 7.2 per nm² at 3.05–3.32 Å, Ru–Sr 4.3 per nm² at 3.21–3.42 Å", "structure": {"cell_A": [[5.984, 0.0, 0.0], [0.0, 11.632, 0.0], [0.0, 0.0, 57.6]], "symbols": "As Sr Sr As As As Sr Sr As As As Sr Sr As As Sr Sr As As As Sr Sr As As As Sr Sr As As Sr Sr As As As Sr Sr As As As Sr Sr As As Sr Sr As As As Sr Sr As As As Sr Sr As P P Ru Ru P P P P Ru Ru P P P P Ru Ru P P P P Ru Ru P P P P Ru Ru P P P P Ru Ru P P P P Ru Ru P P P P Ru Ru P P P P Ru Ru P P P P Ru Ru P P P P Ru Ru P P P P Ru Ru P P P P Ru Ru P P P P Ru Ru P P P P Ru Ru P P P P Ru Ru P P P P Ru Ru P P P P Ru Ru P P", "substrate_atoms": 56, "positions_from_the_learned_potential_A": [[0.09, 8.87, 6.58], [1.34, 6.18, 7.43], [5.9, 0.09, 7.55], [5.95, 3.26, 8.14], [4.44, 5.22, 8.26], [1.7, 9.26, 8.36], [2.99, 2.77, 9.45], [4.56, 8.39, 9.27], [1.56, 7.59, 10.29], [4.31, 0.03, 10.12], [0.03, 1.85, 10.27], [5.82, 4.96, 11.17], [1.34, 10.7, 11.24], [5.87, 7.98, 12.08], [2.88, 4.15, 12.22], [4.34, 1.41, 13.08], [2.84, 7.19, 13.13], [3.01, 10.29, 14.0], [1.39, 0.53, 14.05], [4.5, 4.54, 14.06], [0.01, 9.51, 15.01], [1.5, 3.69, 15.01], [4.5, 2.84, 15.97], [1.39, 6.85, 15.98], [3.01, 8.72, 16.02], [2.84, 0.19, 16.9], [4.34, 5.97, 16.95], [2.88, 3.23, 17.8], [5.87, 11.03, 17.94], [1.35, 8.29, 18.8], [5.83, 2.43, 18.84], [0.01, 5.54, 19.72], [4.38, 7.41, 19.77], [1.51, 11.42, 19.78], [3.0, 4.75, 20.73], [4.5, 10.57, 20.73], [1.51, 9.72, 21.69], [4.38, 2.1, 21.7], [0.01, 3.97, 21.74], [5.83, 7.07, 22.62], [1.35, 1.22, 22.67], [5.87, 10.11, 23.52], [2.84, 6.33, 23.46], [4.38, 3.5, 24.57], [2.9, 9.31, 24.46], [3.1, 0.75, 25.28], [1.4, 2.55, 25.6], [4.38, 6.51, 25.34], [0.14, 0.14, 27.24], [1.43, 5.81, 26.21], [5.04, 4.4, 27.86], [1.69, 9.05, 27.94], [3.22, 10.89, 27.24], [2.97, 2.21, 28.23], [4.66, 8.11, 27.94], [2.99, 5.52, 28.81], [2.34, 5.63, 51.01], [3.74, 2.72, 51.02], [4.46, 6.39, 50.61], [1.61, 3.48, 50.61], [0.77, 1.29, 50.51], [5.31, 4.2, 50.51], [2.3, 4.19, 48.61], [3.78, 1.28, 48.61], [4.54, 4.89, 48.19], [1.53, 1.98, 48.18], [0.78, 5.61, 47.8], [5.3, 2.7, 47.81], [2.3, 2.75, 46.11], [3.78, 5.64, 46.11], [4.53, 3.45, 45.7], [1.54, 6.36, 45.7], [0.79, 4.15, 45.29], [5.29, 1.26, 45.3], [2.3, 1.34, 43.6], [3.78, 4.23, 43.59], [4.53, 2.04, 43.19], [1.54, 4.95, 43.19], [0.79, 2.74, 42.77], [5.29, 5.66, 42.78], [2.3, 5.74, 41.08], [3.78, 2.82, 41.08], [4.53, 6.45, 40.67], [1.54, 3.54, 40.67], [0.79, 1.33, 40.26], [5.29, 4.25, 40.26], [2.3, 4.33, 38.56], [3.78, 1.41, 38.56], [4.53, 5.03, 38.15], [1.54, 2.13, 38.15], [0.79, 5.74, 37.74], [5.29, 2.84, 37.75], [2.3, 2.92, 36.05], [3.78, 5.82, 36.04], [4.53, 3.62, 35.64], [1.54, 6.53, 35.64], [0.79, 4.32, 35.22], [5.29, 1.43, 35.23], [2.32, 1.47, 33.52], [3.77, 4.39, 33.56], [4.55, 2.21, 33.14], [1.54, 5.1, 33.18], [0.83, 2.9, 32.68], [5.27, 5.82, 32.75], [2.24, 5.93, 31.13], [3.85, 2.93, 31.0], [4.59, 0.74, 30.73], [1.59, 3.72, 30.73], [0.78, 1.48, 30.13], [5.41, 4.35, 30.18], [2.34, 11.44, 51.01], [3.74, 8.54, 51.02], [4.46, 0.58, 50.61], [1.61, 9.3, 50.61], [0.77, 7.11, 50.51], [5.31, 10.02, 50.51], [2.3, 10.0, 48.61], [3.78, 7.1, 48.61], [4.54, 10.7, 48.19], [1.53, 7.79, 48.18], [0.78, 11.42, 47.8], [5.3, 8.52, 47.81], [2.3, 8.56, 46.11], [3.78, 11.46, 46.11], [4.53, 9.27, 45.7], [1.54, 0.54, 45.7], [0.79, 9.97, 45.29], [5.29, 7.07, 45.3], [2.3, 7.15, 43.6], [3.78, 10.05, 43.59], [4.53, 7.86, 43.19], [1.54, 10.76, 43.19], [0.79, 8.56, 42.77], [5.29, 11.48, 42.78], [2.3, 11.56, 41.08], [3.78, 8.64, 41.08], [4.53, 0.63, 40.67], [1.54, 9.35, 40.67], [0.79, 7.15, 40.26], [5.29, 10.07, 40.26], [2.3, 10.15, 38.56], [3.78, 7.23, 38.56], [4.53, 10.85, 38.15], [1.54, 7.94, 38.15], [0.79, 11.55, 37.74], [5.29, 8.65, 37.75], [2.3, 8.74, 36.05], [3.78, 11.63, 36.04], [4.53, 9.44, 35.64], [1.54, 0.72, 35.64], [0.79, 10.14, 35.22], [5.29, 7.24, 35.23], [2.3, 7.32, 33.55], [3.77, 10.21, 33.54], [4.52, 8.02, 33.14], [1.54, 10.91, 33.12], [0.79, 8.72, 32.67], [5.29, 11.63, 32.72], [2.33, 0.02, 30.86], [3.73, 8.75, 30.92], [4.48, 6.52, 30.72], [1.47, 9.47, 30.61], [0.7, 7.29, 30.3], [5.26, 10.24, 30.32]], "relaxed_positions_A": [[0.09, 8.87, 6.58], [1.34, 6.18, 7.43], [5.9, 0.09, 7.55], [5.95, 3.26, 8.14], [4.44, 5.22, 8.26], [1.7, 9.26, 8.36], [2.99, 2.77, 9.45], [4.56, 8.39, 9.27], [1.56, 7.59, 10.29], [4.31, 0.03, 10.12], [0.03, 1.85, 10.27], [5.82, 4.96, 11.17], [1.34, 10.7, 11.24], [5.87, 7.98, 12.08], [2.88, 4.15, 12.22], [4.34, 1.41, 13.08], [2.84, 7.19, 13.13], [3.01, 10.29, 14.0], [1.39, 0.53, 14.05], [4.5, 4.54, 14.06], [0.01, 9.51, 15.01], [1.5, 3.69, 15.01], [4.5, 2.84, 15.97], [1.39, 6.85, 15.98], [3.01, 8.72, 16.02], [2.84, 0.19, 16.9], [4.34, 5.97, 16.95], [2.88, 3.23, 17.8], [5.87, 11.03, 17.94], [1.35, 8.29, 18.8], [5.83, 2.43, 18.84], [0.01, 5.54, 19.72], [4.38, 7.41, 19.77], [1.51, 11.42, 19.78], [3.0, 4.75, 20.73], [4.5, 10.57, 20.73], [1.51, 9.72, 21.69], [4.38, 2.1, 21.7], [0.01, 3.97, 21.74], [5.83, 7.07, 22.62], [1.35, 1.22, 22.67], [5.87, 10.11, 23.52], [2.83, 6.28, 23.5], [4.38, 3.52, 24.54], [2.93, 9.25, 24.46], [3.06, 0.72, 25.25], [1.43, 2.59, 25.59], [4.39, 6.49, 25.39], [0.12, -0.09, 26.49], [1.41, 5.8, 26.27], [5.05, 4.34, 28.02], [1.62, 9.05, 27.89], [3.19, 10.84, 27.26], [2.98, 2.09, 28.26], [4.58, 8.08, 28.04], [2.93, 5.41, 28.95], [2.39, 5.54, 51.13], [3.79, 2.64, 51.15], [4.51, 6.31, 50.73], [1.66, 3.4, 50.74], [0.82, 1.21, 50.63], [5.36, 4.12, 50.63], [2.35, 4.1, 48.73], [3.83, 1.2, 48.73], [4.59, 4.8, 48.31], [1.58, 1.9, 48.31], [0.83, 5.52, 47.93], [5.35, 2.62, 47.93], [2.35, 2.66, 46.24], [3.83, 5.56, 46.23], [4.58, 3.37, 45.83], [1.59, 6.28, 45.83], [0.84, 4.07, 45.42], [5.34, 1.17, 45.42], [2.35, 1.25, 43.72], [3.83, 4.15, 43.72], [4.58, 1.96, 43.31], [1.59, 4.87, 43.31], [0.84, 2.66, 42.9], [5.34, 5.58, 42.9], [2.35, 5.66, 41.21], [3.83, 2.74, 41.2], [4.58, 6.36, 40.79], [1.59, 3.46, 40.79], [0.84, 1.25, 40.38], [5.34, 4.17, 40.39], [2.35, 4.25, 38.69], [3.83, 1.33, 38.68], [4.58, 4.95, 38.28], [1.59, 2.04, 38.28], [0.84, 5.65, 37.87], [5.34, 2.76, 37.87], [2.35, 2.84, 36.17], [3.83, 5.73, 36.17], [4.58, 3.54, 35.76], [1.59, 6.45, 35.76], [0.84, 4.24, 35.35], [5.34, 1.35, 35.36], [2.36, 1.4, 33.66], [3.81, 4.3, 33.67], [4.58, 2.12, 33.26], [1.59, 5.01, 33.29], [0.84, 2.82, 32.84], [5.32, 5.72, 32.86], [2.3, 5.8, 31.25], [3.87, 2.8, 31.09], [4.68, 0.61, 30.83], [1.62, 3.55, 30.78], [0.81, 1.41, 30.41], [5.42, 4.22, 30.31], [2.39, 11.36, 51.13], [3.79, 8.46, 51.15], [4.51, 0.5, 50.73], [1.66, 9.22, 50.74], [0.82, 7.03, 50.63], [5.36, 9.94, 50.63], [2.35, 9.92, 48.73], [3.83, 7.01, 48.73], [4.59, 10.62, 48.31], [1.58, 7.71, 48.31], [0.83, 11.34, 47.93], [5.35, 8.43, 47.93], [2.35, 8.48, 46.24], [3.83, 11.38, 46.23], [4.58, 9.19, 45.83], [1.59, 0.46, 45.83], [0.84, 9.89, 45.42], [5.34, 6.99, 45.42], [2.35, 7.07, 43.72], [3.83, 9.97, 43.72], [4.58, 7.77, 43.31], [1.59, 10.68, 43.31], [0.84, 8.48, 42.9], [5.34, 11.39, 42.9], [2.35, 11.48, 41.21], [3.83, 8.55, 41.2], [4.58, 0.55, 40.79], [1.59, 9.27, 40.79], [0.84, 7.06, 40.38], [5.34, 9.98, 40.39], [2.35, 10.06, 38.69], [3.83, 7.14, 38.68], [4.58, 10.77, 38.28], [1.59, 7.86, 38.28], [0.84, 11.47, 37.87], [5.34, 8.57, 37.87], [2.35, 8.65, 36.17], [3.83, 11.55, 36.17], [4.58, 9.36, 35.76], [1.59, 0.63, 35.76], [0.84, 10.06, 35.35], [5.34, 7.16, 35.36], [2.35, 7.24, 33.67], [3.82, 10.13, 33.66], [4.57, 7.95, 33.23], [1.6, 10.84, 33.22], [0.82, 8.64, 32.79], [5.36, 11.55, 32.87], [2.38, -0.12, 30.95], [3.77, 8.65, 31.03], [4.57, 6.42, 30.79], [1.51, 9.35, 30.69], [0.72, 7.18, 30.43], [5.32, 10.14, 30.38]], "largest_force_eV_per_A": 0.071}, "notes_on_the_results": {"warnings": ["Sr₃As₄'s bare levels, and so the dipole, are those of its partly filled plane, and may be far from a real surface's. So may the line-up, where the crystals hardly bond.", "The slab of RuP₂ carries a field, by which its levels are put 0.17 eV lower at the interface than in its middle. The values are less sure for that.", "Alone, the slab of RuP₂ has states deep in its gap, as a face that isn't fully reconstructed does. Its bare levels, the dipole and the work may therefore be far from a real surface's, and so may the line-up where the crystals hardly bond.", "The joined cell has next to no gap in r²SCAN, so the offsets depend on how the states there are filled.", "The crystals have begun to react or mix, and the values include that. These atoms have lost at least half of their shortest bonds to their own crystal, and are bonded to the other: 1 As of Sr₃As₄ (from As to P)."]}, "run_times": ["structure search with the learned potential PET-MAD and D3 (164 atoms): 253 s on 16 vCPUs (AMD EPYC).", "r²SCAN+rVV10 potentials and edges of a bulk crystal in our DFT code, 2 runs (6 to 14 atoms): 6 to 22 s each on 16 vCPUs (AMD EPYC).", "HSE06 band edges of a bulk crystal in our DFT code, 2 runs (6 to 14 atoms): 5 to 25 s each on 16 vCPUs (AMD EPYC).", "r²SCAN+rVV10 relaxation of a slab in our DFT code, 3 runs (56 to 164 atoms): 98 to 1,794 s each on 16 vCPUs (AMD EPYC, Intel Xeon).", "r²SCAN+rVV10 single point of a slab in our DFT code, 3 runs (56 to 164 atoms): 59 to 271 s each on 16 vCPUs (AMD EPYC, Intel Xeon)."]}